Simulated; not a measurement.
{"property": "energy of slip along a plane", "host": "GaAs", "host_structure": "zinc-blende", "slip": "slip by 1/6[1 1 -2] on (1 1 1), in the glide set", "condition": "−3% of normal strain", "series": ["The slip by 1/6[1 1 -2] on (1 1 1), in the glide set in zinc-blende GaAs, by normal strain"], "definition": "It's the generalised stacking-fault energy: the excess over the perfect crystal, for each unit of area, as the crystal above a plane slips on that below. Its highest value is the unstable fault energy, and isn't a dislocation's Peierls barrier. On the straight path the atoms and the cell relax only along the normal. No atom relaxes along the vector, and the plane keeps its smallest cell, so a lower route may exist. The strain lies along the normal, with the plane's lattice held. Every functional's energy is at r²SCAN's constant normal stress, and counts the work done against that, which is most of the strain's effect, so their agreement on it says little.", "method": "r²SCAN, with plane waves and PAW, in a leaning periodic cell of 14 atoms with no vacuum, and one slip plane in its 22 Å. The learned potential PET-MAD mapped 99 shifts, up to 0.8 Å to either side of the straight path, in the unstrained neutral crystal. It found no route over 4% lower, and r²SCAN's top fell by under 2% when it was shaken and freed sideways. The plane waves faded out smoothly about a cutoff of 390 eV, with Gaussian smearing of 0.05 eV, and energies are taken to zero width. It was relaxed on 7×7×1 (generalised) k-points, and its energy is on 12×12×1 (generalised). The DFT code's search for lower electronic states ran on each final structure, and included magnetic ones. HSE06, PBEsol and LDA repeated the highest points and the end as single points on r²SCAN's structures, at 300, 300 and 300 eV. The structures were scaled by 0.999 for PBEsol and 0.989 for LDA, which brings the pure host to that functional's own volume. HSE06 took the coarser mesh, and its energies add r²SCAN's change from that to the finer one. There is no spin–orbit coupling, and no vibration or temperature. Neighbours are listed out to 2.99 Å, or to 1.22 times the nearest one's distance if that is more.", "known_errors": "The energy of slip hasn't been checked against measurements. Cells half as long again moved six curves' tops by 0.3% on average. A search on a wider grid, with about four times the points, found no lower unbroken path for any of 20 curves drawn at random. The effect of strain or of carriers hasn't been checked against measurements.", "geometry_r2SCAN": {"vector_in_the_printed_cells_ang": [2.004, 1.157, 0.0], "its_length_ang": 2.314, "gap_between_the_atomic_planes_ang": 0.764}, "straight_path": {"highest_energy_mJ_per_m2": {"r2SCAN": 1458, "HSE06": 1469, "PBEsol": 1429, "LDA": 1495}, "agreement": "The methods agree on the sign. They span 66, or 5% of their mean size.", "its_share_of_the_vector": 0.5, "steepest_slope_r2SCAN_GPa": 20.54, "curve_r2SCAN": {"share_of_the_vector": [0.1, 0.2, 0.3, 0.4, 0.5, 0.6, 0.7, 0.8, 0.9, 1.0], "energy_mJ_per_m2": [229, 684, 1101, 1366, 1458, 1381, 1132, 733, 294, 72.7], "restoring_stress_GPa": [17.23, 20.16, 15.12, 7.65, 0.31, -6.99, -14.37, -19.35, -16.6, 0.0], "expansion_along_the_normal_ang": [0.04, 0.12, 0.2, 0.25, 0.27, 0.25, 0.21, 0.15, 0.08, 0.05], "gap_on_the_mesh_eV": [0.98, 0.46, 0.15, 0.01, 0.06, 0.11, 0.2, 0.45, 0.84, 1.12], "shortest_distance_across_the_plane_ang": ["As–Ga 2.35", "As–Ga 2.31", "As–Ga 2.29", "As–Ga 2.29", "As–Ga 2.29", "As–Ga 2.29", "As–Ga 2.29", "As–Ga 2.31", "As–Ga 2.36", "As–Ga 2.44"]}, "at_the_highest_point_r2SCAN": {"on_the_coarser_mesh_mJ_per_m2": 1490, "nearest_inequivalent_atoms": [{"element": "As", "height_ang": -3.69, "neighbours_ang": "1 Ga at 2.407, 3 Ga at 2.436", "bader_charge_e": -0.76}, {"element": "Ga", "height_ang": -2.93, "neighbours_ang": "1 As at 2.380, 3 As at 2.436", "bader_charge_e": 0.8}, {"element": "As", "height_ang": -0.55, "neighbours_ang": "2 Ga at 2.287, 1 Ga at 2.380", "bader_charge_e": -0.82}, {"element": "Ga", "height_ang": 0.55, "neighbours_ang": "2 As at 2.287, 1 As at 2.379", "bader_charge_e": 0.77}, {"element": "As", "height_ang": 2.93, "neighbours_ang": "1 Ga at 2.379, 3 Ga at 2.436", "bader_charge_e": -0.77}, {"element": "Ga", "height_ang": 3.69, "neighbours_ang": "1 As at 2.406, 3 As at 2.436", "bader_charge_e": 0.78}], "cell_ang": [[4.008, 0.0, 0.0], [2.004, 3.471, 0.0], [-1.002, 1.735, 22.486]], "atoms_ang": ["Ga 2.004 1.157 0.334", "As 2.004 1.157 2.741", "Ga 4.008 2.314 3.510", "As 4.008 2.314 5.918", "Ga 2.004 3.471 6.680", "As 2.004 3.471 9.060", "Ga 3.006 1.735 10.163", "As 3.006 1.735 12.542", "Ga 1.002 2.892 13.303", "As 1.002 2.892 15.708", "Ga 3.006 4.049 16.475", "As 3.006 4.049 18.880", "Ga 3.006 1.735 19.647", "As 3.006 1.735 22.053"]}}, "energy_at_the_straight_path's_end_mJ_per_m2": {"r2SCAN": 72.7, "HSE06": 57.3, "PBEsol": 66.1, "LDA": 69.2}, "perfect_crystal_r2SCAN": {"space_group": "F-43m (216)", "unstrained_cell_to_which_the_indices_refer": {"a_ang": 5.668, "b_ang": 5.668, "c_ang": 5.668, "alpha": 90.0, "beta": 90.0, "gamma": 90.0}, "bulk_modulus_at_fixed_shape_and_sites_GPa": 72, "unstrained_gap_eV": 0.96, "stress_xx_yy_zz_GPa_tension_positive": [-1.1, -1.1, -4.9], "atoms": [{"element": "Ga", "neighbours_ang": "1 As at 2.410, 3 As at 2.437", "bader_charge_e": 0.78}, {"element": "As", "neighbours_ang": "1 Ga at 2.410, 3 Ga at 2.437", "bader_charge_e": -0.78}]}, "run_times": ["r²SCAN relaxation of the perfect crystal, in the DFT code (2 atoms): 9 s on 8 vCPUs (AMD EPYC).", "a search of paths of slip on the learned potential PET-MAD (8 atoms): 17 s on 16 vCPUs (Intel Xeon).", "r²SCAN single points of the perfect crystal, in the DFT code (14 atoms): 46 s on 8 vCPUs (AMD EPYC).", "r²SCAN relaxations and single points along a slip, in the DFT code, 2 runs (14 atoms): 54 to 342 s each on 16 vCPUs (AMD EPYC).", "HSE06 single points on r²SCAN's structures, in the DFT code (14 atoms): 19 s on one H200.", "PBEsol search for the perfect crystal's volume, in the DFT code (2 atoms): 3 s on 8 vCPUs (AMD EPYC).", "PBEsol single points on r²SCAN's structures, in the DFT code (14 atoms): 65 s on 16 vCPUs (AMD EPYC).", "LDA search for the perfect crystal's volume, in the DFT code (2 atoms): 4 s on 8 vCPUs (AMD EPYC).", "LDA single points on r²SCAN's structures, in the DFT code (14 atoms): 50 s on 16 vCPUs (AMD EPYC)."]}